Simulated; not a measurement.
{"material": "P-4m2 Ga₂AsP(112) [zincblende (110)] on Ia-3 Dy₂O₃(110)", "family": "junctions of semiconductors and insulators", "design": {"substrate": "Dy2O3", "film": "Ga2AsP", "fit": 1}, "method": "One abrupt interface between two stoichiometric slabs in vacuum, at 0 K, with the film strained to the substrate. Indices are on the axes of each space group's standard setting. Each crystal was relaxed beforehand in r²SCAN+rVV10 in VASP. The learned potential PET-MAD ranked its faces and endings, and with D3 chose the arrangement, and but for magnetic metals and some other magnets set the film's thinning and inner displacements and each slab's far face, which DFT holds as they are. r²SCAN+rVV10 in our DFT code (PAW, 480 eV, dipole correction) relaxed up to 6 Å on each side of the interface, and the same atoms of each slab alone, for up to three pairs of endings. The values are those of the pair with the highest work of separation less the cost of its two cuts, which is the potential's less what the bare slabs gain in DFT. Band edges are those of the unstrained bulk crystals in HSE06, plus any spin–orbit shift from r²SCAN in VASP, lined up by the atoms' potentials in each slab's middle, and followed to the interface along any field there.", "check_against_measurements": {"summary": "The valence offsets were compared with published measurements on 103 pairs, whatever face was measured, and the conduction offsets on 40, many of them derived from measured gaps. They were 0.91 and 0.93 eV off (root mean square). Half of the valence offsets were within 0.38 eV, but 19 missed by over 1 eV, and the worst by 3.9 eV. Sorted afterwards, those with a face that is said to be made neutral by a partly filled plane, or with a warning of a field, did no better than predicting no change, and those with a gap of over 6 eV were about 1.2 eV off. The work and the dipole are unchecked. About a fifth of the library was added after this comparison: most of its magnets, ordered alloys and semimetals, every crystal of over 24 atoms, and those with Pr, Nd or a noble gas.", "properties": {"valence offset": {"bar": "missed, with a mean error in a change of 0.92 eV, against a bar of 0.35 and 1.76 for predicting no change", "least_change_taken_as_resolved": "0.95 eV"}, "conduction offset": {"bar": "missed, with a mean error in a change of 0.70 eV, against a bar of 0.35 and 1.42 for predicting no change", "least_change_taken_as_resolved": "0.95 eV"}}}, "known_limit": "Where our DFT code holds a lanthanide's 4f shell in the core, it uses pslibrary's PAW files with an added f projector. That projector was set by agreement with VASP, so a repeat in VASP isn't wholly independent.", "warnings": ["The 4f electrons of Dy are held in the core, as for a trivalent atom, by pslibrary's PAW files with an added f projector that was set by agreement with VASP.", "Only those faces of Dy₂O₃ that have small cells were tried, so it may have one of lower energy.", "Ga₂AsP is a small ordered cell, which stands for a crystal whose mixed atoms are usually disordered. Its gap and band edges may differ from a random one's by a few tenths of an eV.", "Nothing tests how far the two crystals would react in time, or whether this interface could be grown. Other faces, endings or oxygen contents can give very different values."], "substrate": {"formula": "Dy2O3", "space_group": "Ia-3", "lattice_lengths_A": [10.57, 10.57, 10.57], "face": "(110)", "cells_in_the_ending": 1, "outer_planes_before_relaxing": "Dy₃O₃, DyO₃ at 0.4 Å, DyO₃ at 1.9 Å, Dy₃O₂ at 2.2 Å", "on_the_relaxed_bare_face": "each element's outermost atom lies at a depth of 0.0 Å for O and 0.0 Å for Dy", "hse06_gap_eV": 5.49, "r2scan_rvv10_gap_without_spin_orbit_coupling_eV": 4.43, "spin_orbit_coupling_included": true, "bare_ionisation_energy_eV": 5.86, "bare_electron_affinity_eV": 0.37}, "film": {"formula": "Ga2AsP", "space_group": "P-4m2", "lattice_lengths_A": [3.912, 3.912, 5.561], "face": "(112)", "cells_in_the_ending": 1, "outer_planes_before_relaxing": "Ga₂AsP, Ga₂AsP at 2.0 Å", "on_the_relaxed_bare_face": "each element's outermost atom lies at a depth of 0.0 Å for As, 0.1 Å for P and 0.7 Å for Ga", "note": "The lattice lengths are the unstrained crystal's, and the bare levels the strained film's.", "hse06_gap_eV": 1.76, "r2scan_rvv10_gap_without_spin_orbit_coupling_eV": 1.45, "spin_orbit_coupling_included": true, "bare_ionisation_energy_eV": 5.26, "bare_electron_affinity_eV": 3.5}, "fit": "2 cells of Ga₂AsP(112) on 1 of Dy₂O₃(110), with [02-1] along [1-1-1], in 79.0 Å² and 196 atoms; the film is strained by −4.5% and −4.7% in the plane and +3.0% along its normal", "values": {"valence_offset_eV": 3.44, "conduction_offset_eV": -0.3, "work_of_separation_J_per_m2": 1.46, "shortest_distance_across_A": 1.92, "interface_dipole_eV": 2.84, "alignment": "straddling (type I), with the lower conduction edge in Ga₂AsP and the higher valence edge in Ga₂AsP"}, "standard_errors": {"work_of_separation_J_per_m2": 0.03, "valence_offset_eV": 0.28, "conduction_offset_eV": 0.28, "interface_dipole_eV": 0.38, "shortest_distance_across_A": 0.01}, "definitions": {"valence_offset_eV": "The film's valence edge less the substrate's.", "conduction_offset_eV": "The film's conduction edge less the substrate's.", "work_of_separation_J_per_m2": "The energy to part the interface into two relaxed slabs, with the film still strained.", "shortest_distance_across_A": "The shortest distance between an atom of the substrate and one of the film.", "interface_dipole_eV": "How far joining raises the film's levels against the substrate's, from where a common vacuum level puts them.", "standard_errors": "Rough allowances for tied endings, a field in a slab, charge in r²SCAN's bands or a semimetal's gap on the k-mesh. They aren't statistical, and leave out the method's own error."}, "search": ["the learned potential PET-MAD, with D3's dispersion, relaxed 64 placings of 2 pairs of endings, and has a work of separation of 1.48 J/m² for this one", "Dy₂O₃ ends, before relaxing and in one cell of its face, in Dy₃O₃, DyO₃ at 0.4 Å, DyO₃ at 1.9 Å, Dy₃O₂ at 2.2 Å", "Ga₂AsP ends, before relaxing and in one cell of its face, in Ga₂AsP, Ga₂AsP at 2.0 Å", "Ga₂AsP's indices are on its ordered cell's axes, and its (112) is the (110) face of its parent zincblende", "the potential has no spin, and was given Y in place of Dy"], "other_endings": ["in the same DFT with Dy₂O₃ ending in DyO₃, Dy₃O₂ at 0.4 Å, O at 0.6 Å, Dy₃O₃ at 2.1 Å, which ranks 0.07 J/m² behind: valence offset +2.88 eV, conduction offset −0.85 eV, dipole +2.08 eV and work of separation 1.39 J/m², with a bare ionisation energy of 6.06 eV for Dy₂O₃ and Ga–O nearest across (its joined cell's furthest atom, of Ga, moved 0.53 Å)", "another pair of endings ties with the first, in this ranking or in the potential's alone, so its values could have come first"], "bonding": "shortest distance across 1.92 Å (Ga–O, the film's atom first); contacts within 1.17 times their covalent radii and 0.7 Å of both atoms' shortest: Ga–O 5.1 per nm² at 1.92–2.03 Å, P–Dy 2.5 per nm² at 2.74–2.82 Å, As–Dy 2.5 per nm² at 2.85–2.91 Å", "structure": {"cell_A": [[9.154, 0.0, 0.0], [-3.051, 8.63, 0.0], [0.0, 0.0, 56.0]], "symbols": "O Dy O O Dy Dy O O Dy O Dy O O O Dy Dy O O O Dy O Dy O O Dy Dy O O Dy O Dy O O O Dy Dy O O O Dy O Dy O O Dy Dy O O Dy O Dy O O O Dy Dy O O O Dy O Dy O O Dy Dy O O Dy O Dy O O O Dy Dy O O O Dy O Dy O O Dy Dy O O Dy O Dy O O O Dy Dy O O O Dy Ga As P Ga Ga As P Ga Ga As P Ga Ga As P Ga Ga As P Ga Ga As P Ga Ga As P Ga Ga As P Ga Ga As P Ga Ga As P Ga Ga As P Ga Ga As P Ga Ga As P Ga Ga As P Ga Ga As P Ga Ga As P Ga Ga As P Ga Ga As P Ga Ga As P Ga Ga As P Ga Ga As P Ga Ga As P Ga Ga As P Ga Ga As P Ga", "substrate_atoms": 100, "positions_from_the_learned_potential_A": [[0.85, 4.25, 7.18], [4.31, 0.21, 7.36], [3.82, 2.33, 7.24], [6.64, 5.92, 7.39], [1.54, 2.22, 7.54], [4.6, 6.52, 7.57], [2.44, 6.97, 7.43], [-0.66, 1.95, 7.75], [-1.24, 4.16, 7.72], [2.26, 0.02, 7.78], [1.72, 5.34, 8.89], [5.24, 7.82, 9.12], [5.24, 0.81, 9.19], [4.03, 5.22, 9.16], [4.4, 2.99, 9.28], [-1.71, 7.25, 9.2], [6.59, 3.38, 9.42], [2.08, 3.1, 9.46], [-0.47, 5.39, 9.42], [7.47, 1.25, 9.53], [-0.73, 8.53, 10.84], [4.37, 6.62, 10.96], [2.05, 6.43, 10.91], [-0.46, 2.31, 11.1], [-1.51, 4.32, 11.18], [1.52, 8.63, 11.19], [6.58, 6.33, 11.24], [4.05, 2.21, 11.4], [1.73, 2.02, 11.4], [6.84, 0.07, 11.5], [-1.33, 7.41, 12.8], [6.58, 3.23, 12.88], [4.05, 5.57, 12.89], [-0.47, 5.25, 12.97], [1.72, 5.67, 13.04], [7.82, 1.36, 13.04], [2.05, 3.46, 13.12], [0.85, 7.83, 13.2], [0.85, 0.8, 13.21], [4.38, 3.38, 13.28], [3.9, 8.62, 14.59], [7.43, 4.45, 14.67], [-2.32, 6.71, 14.68], [3.78, 1.84, 14.82], [4.58, 6.47, 14.91], [1.53, 2.16, 14.91], [-0.73, 2.48, 15.0], [2.32, 6.24, 15.14], [1.72, 8.49, 15.15], [5.25, 4.32, 15.23], [7.82, 0.94, 16.54], [2.2, 3.51, 16.61], [-0.85, 5.11, 16.62], [1.0, 0.86, 16.7], [-1.72, 7.27, 16.78], [4.38, 2.96, 16.78], [0.47, 7.7, 16.86], [5.11, 7.37, 16.93], [5.63, 1.09, 16.94], [1.33, 5.53, 17.02], [5.38, 4.23, 18.33], [1.33, 2.3, 18.41], [8.16, 2.11, 18.42], [2.58, 6.61, 18.56], [4.58, 0.0, 18.65], [-1.53, 4.32, 18.65], [3.53, 2.02, 18.74], [-2.05, 6.52, 18.88], [4.77, 6.33, 18.89], [0.73, 4.4, 18.97], [4.76, 3.1, 20.3], [0.46, 7.56, 20.39], [1.01, 1.27, 20.4], [5.61, 0.93, 20.5], [7.81, 1.34, 20.48], [1.71, 5.66, 20.5], [5.11, 7.77, 20.6], [6.98, 3.51, 20.66], [3.89, 5.14, 20.67], [-1.75, 7.7, 20.73], [0.84, 4.29, 22.14], [4.32, 0.13, 22.18], [3.7, 2.3, 22.16], [6.79, 6.17, 22.35], [1.49, 2.13, 22.44], [4.5, 6.45, 22.39], [2.29, 6.85, 22.48], [8.47, 1.74, 22.61], [-1.39, 4.16, 22.59], [-0.91, 8.57, 22.77], [1.72, 5.26, 24.0], [5.2, 7.7, 24.5], [5.12, 0.75, 24.41], [3.82, 4.95, 23.67], [4.34, 2.99, 24.22], [-1.79, 7.23, 24.2], [6.42, 3.05, 23.72], [2.04, 3.09, 24.57], [-0.6, 5.39, 24.6], [7.31, 1.18, 24.33], [7.55, 1.19, 48.11], [5.39, 7.76, 48.82], [5.36, 1.37, 48.7], [-1.53, 7.72, 48.07], [4.74, 0.49, 46.6], [-0.59, 2.56, 46.45], [2.44, 0.43, 46.42], [4.83, 6.96, 46.55], [-1.36, 8.01, 44.47], [5.49, 1.46, 44.48], [5.49, 7.97, 44.49], [7.85, 1.54, 44.39], [4.76, 6.96, 42.49], [2.45, 0.41, 42.44], [-0.59, 2.6, 42.44], [4.8, 0.47, 42.39], [7.82, 1.56, 40.47], [5.51, 7.95, 40.43], [5.52, 1.51, 40.42], [-1.3, 8.02, 40.37], [4.78, 0.47, 38.45], [-0.59, 2.55, 38.41], [2.48, 0.43, 38.4], [4.81, 6.93, 38.36], [-1.32, 8.02, 36.43], [5.52, 1.47, 36.39], [5.54, 7.97, 36.38], [7.87, 1.53, 36.34], [4.79, 6.93, 34.41], [2.48, 0.39, 34.37], [-0.56, 2.58, 34.36], [4.83, 0.45, 34.32], [7.85, 1.54, 32.39], [5.54, 7.93, 32.35], [5.55, 1.49, 32.34], [4.84, 3.68, 32.3], [4.81, 0.5, 30.32], [-0.57, 2.55, 30.37], [2.51, 0.42, 30.36], [4.85, 6.91, 30.26], [-1.31, 8.03, 28.41], [5.49, 1.46, 28.2], [5.54, 7.95, 28.29], [7.85, 1.49, 28.36], [4.73, 6.9, 26.28], [5.54, 4.68, 26.27], [-0.59, 2.48, 26.4], [4.66, 0.17, 26.21], [1.45, 5.51, 48.11], [2.34, 3.45, 48.82], [-0.74, 5.68, 48.7], [4.58, 3.41, 48.07], [-1.36, 4.8, 46.6], [2.46, 6.88, 46.45], [5.49, 4.74, 46.42], [1.78, 2.64, 46.55], [4.74, 3.7, 44.47], [-0.62, 5.78, 44.48], [2.44, 3.65, 44.49], [1.75, 5.85, 44.39], [1.71, 2.64, 42.49], [5.5, 4.72, 42.44], [2.46, 6.91, 42.44], [-1.3, 4.79, 42.39], [1.72, 5.87, 40.47], [2.45, 3.64, 40.43], [-0.58, 5.83, 40.42], [4.81, 3.7, 40.37], [-1.33, 4.79, 38.45], [2.46, 6.87, 38.41], [5.53, 4.74, 38.4], [1.76, 2.62, 38.36], [4.78, 3.7, 36.43], [-0.58, 5.79, 36.39], [2.48, 3.66, 36.38], [1.77, 5.85, 36.34], [1.74, 2.62, 34.41], [5.53, 4.7, 34.37], [2.49, 6.89, 34.36], [-1.27, 4.77, 34.32], [1.75, 5.85, 32.39], [2.49, 3.62, 32.35], [-0.55, 5.81, 32.34], [-1.26, 8.0, 32.3], [-1.28, 4.79, 30.35], [2.5, 6.88, 30.37], [5.57, 4.73, 30.36], [1.79, 2.6, 30.26], [4.86, 3.76, 28.37], [-0.54, 5.8, 28.31], [2.55, 3.63, 28.29], [1.82, 5.81, 28.35], [1.67, 2.54, 26.36], [2.32, 0.27, 26.28], [2.46, 6.71, 26.33], [-1.24, 4.66, 26.29]], "relaxed_positions_A": [[0.85, 4.25, 7.18], [4.31, 0.21, 7.36], [3.82, 2.33, 7.24], [6.64, 5.92, 7.39], [1.54, 2.22, 7.54], [4.6, 6.52, 7.57], [2.44, 6.97, 7.43], [-0.66, 1.95, 7.75], [-1.24, 4.16, 7.72], [2.26, 0.02, 7.78], [1.72, 5.34, 8.89], [5.24, 7.82, 9.12], [5.24, 0.81, 9.19], [4.03, 5.22, 9.16], [4.4, 2.99, 9.28], [-1.71, 7.25, 9.2], [6.59, 3.38, 9.42], [2.08, 3.1, 9.46], [-0.47, 5.39, 9.42], [7.47, 1.25, 9.53], [-0.73, 8.53, 10.84], [4.37, 6.62, 10.96], [2.05, 6.43, 10.91], [-0.46, 2.31, 11.1], [-1.51, 4.32, 11.18], [1.52, 8.63, 11.19], [6.58, 6.33, 11.24], [4.05, 2.21, 11.4], [1.73, 2.02, 11.4], [6.84, 0.07, 11.5], [-1.33, 7.41, 12.8], [6.58, 3.23, 12.88], [4.05, 5.57, 12.89], [-0.47, 5.25, 12.97], [1.72, 5.67, 13.04], [7.82, 1.36, 13.04], [2.05, 3.46, 13.12], [0.85, 7.83, 13.2], [0.85, 0.8, 13.21], [4.38, 3.38, 13.28], [3.9, 8.62, 14.59], [7.43, 4.45, 14.67], [-2.32, 6.71, 14.68], [3.78, 1.84, 14.82], [4.58, 6.47, 14.91], [1.53, 2.16, 14.91], [-0.73, 2.48, 15.0], [2.32, 6.24, 15.14], [1.72, 8.49, 15.15], [5.25, 4.32, 15.23], [7.82, 0.94, 16.54], [2.2, 3.51, 16.61], [-0.85, 5.11, 16.62], [1.0, 0.86, 16.7], [-1.72, 7.27, 16.78], [4.38, 2.96, 16.78], [0.47, 7.7, 16.86], [5.11, 7.37, 16.93], [5.63, 1.09, 16.94], [1.33, 5.53, 17.02], [5.38, 4.23, 18.33], [1.33, 2.3, 18.41], [8.16, 2.11, 18.42], [2.58, 6.61, 18.56], [4.58, 0.0, 18.65], [-1.53, 4.32, 18.65], [3.53, 2.02, 18.74], [-2.05, 6.52, 18.88], [4.77, 6.33, 18.89], [0.73, 4.4, 18.97], [4.76, 3.1, 20.31], [0.46, 7.56, 20.37], [1.01, 1.26, 20.37], [5.61, 0.92, 20.48], [7.81, 1.34, 20.48], [1.72, 5.67, 20.51], [5.11, 7.78, 20.56], [6.97, 3.51, 20.64], [3.89, 5.14, 20.65], [-1.75, 7.7, 20.74], [0.84, 4.29, 22.1], [4.32, 0.13, 22.17], [3.7, 2.3, 22.13], [6.79, 6.17, 22.31], [1.49, 2.13, 22.43], [4.5, 6.46, 22.39], [2.28, 6.84, 22.46], [8.46, 1.75, 22.59], [-1.39, 4.16, 22.59], [-0.92, 8.57, 22.75], [1.72, 5.25, 23.97], [5.19, 7.69, 24.43], [5.11, 0.74, 24.36], [3.81, 4.92, 23.6], [4.32, 2.97, 24.22], [-1.8, 7.22, 24.19], [6.39, 3.04, 23.67], [2.01, 3.09, 24.52], [-0.6, 5.39, 24.54], [7.29, 1.17, 24.3], [7.54, 1.19, 48.08], [5.38, 7.76, 48.8], [5.35, 1.36, 48.68], [-1.53, 7.72, 48.04], [4.73, 0.48, 46.58], [-0.6, 2.56, 46.43], [2.43, 0.42, 46.4], [4.82, 6.95, 46.53], [-1.37, 8.01, 44.44], [5.48, 1.45, 44.46], [5.48, 7.96, 44.46], [7.84, 1.53, 44.37], [4.75, 6.95, 42.47], [2.44, 0.4, 42.42], [-0.6, 2.59, 42.42], [4.79, 0.47, 42.37], [7.81, 1.55, 40.45], [5.5, 7.95, 40.4], [5.51, 1.51, 40.4], [-1.3, 8.01, 40.35], [4.77, 0.47, 38.43], [-0.6, 2.55, 38.38], [2.47, 0.42, 38.38], [4.81, 6.93, 38.33], [-1.33, 8.01, 36.41], [5.51, 1.46, 36.36], [5.53, 7.97, 36.36], [7.87, 1.53, 36.31], [4.78, 6.93, 34.39], [2.47, 0.38, 34.34], [-0.57, 2.57, 34.34], [4.82, 0.44, 34.29], [7.84, 1.53, 32.37], [5.53, 7.93, 32.32], [5.54, 1.48, 32.32], [4.83, 3.68, 32.27], [4.8, 0.49, 30.3], [-0.57, 2.54, 30.33], [2.5, 0.41, 30.32], [4.84, 6.91, 30.24], [-1.32, 8.03, 28.38], [5.47, 1.45, 28.15], [5.53, 7.95, 28.24], [7.83, 1.49, 28.32], [4.73, 6.91, 26.25], [5.54, 4.69, 26.23], [-0.61, 2.48, 26.35], [4.66, 0.17, 26.17], [1.44, 5.5, 48.08], [2.33, 3.44, 48.8], [-0.75, 5.68, 48.68], [4.57, 3.4, 48.04], [-1.37, 4.79, 46.58], [2.45, 6.87, 46.43], [5.49, 4.74, 46.4], [1.77, 2.63, 46.53], [4.74, 3.69, 44.44], [-0.62, 5.77, 44.46], [2.43, 3.65, 44.46], [1.74, 5.85, 44.37], [1.7, 2.64, 42.47], [5.49, 4.72, 42.42], [2.45, 6.91, 42.42], [-1.31, 4.78, 42.37], [1.71, 5.87, 40.45], [2.45, 3.63, 40.4], [-0.59, 5.82, 40.4], [4.8, 3.7, 40.35], [-1.33, 4.78, 38.43], [2.45, 6.86, 38.38], [5.52, 4.74, 38.38], [1.76, 2.61, 38.33], [4.78, 3.7, 36.41], [-0.59, 5.78, 36.36], [2.48, 3.65, 36.36], [1.76, 5.84, 36.31], [1.73, 2.61, 34.39], [5.52, 4.7, 34.34], [2.48, 6.88, 34.34], [-1.28, 4.76, 34.29], [1.74, 5.84, 32.37], [2.48, 3.61, 32.32], [-0.56, 5.8, 32.32], [-1.27, 7.99, 32.27], [-1.3, 4.79, 30.34], [2.49, 6.87, 30.34], [5.56, 4.72, 30.33], [1.79, 2.6, 30.23], [4.86, 3.76, 28.33], [-0.55, 5.79, 28.28], [2.53, 3.62, 28.24], [1.82, 5.81, 28.31], [1.66, 2.53, 26.32], [2.32, 0.27, 26.23], [2.45, 6.71, 26.27], [-1.25, 4.67, 26.26]], "largest_force_eV_per_A": 0.05}, "run_times": ["structure search with the learned potential PET-MAD and D3 (196 atoms): 751 s on 16 vCPUs (AMD EPYC).", "r²SCAN+rVV10 potentials and edges of a bulk crystal in our DFT code, 2 runs (4 to 40 atoms): 7 to 9 s each on 16 vCPUs (AMD EPYC, Intel Xeon).", "HSE06 band edges of a bulk crystal in our DFT code (40 atoms): 116 s on 60 vCPUs (AMD EPYC).", "HSE06 band edges of a bulk crystal in our DFT code (4 atoms): 6 s on 16 vCPUs (AMD EPYC).", "r²SCAN+rVV10 relaxation of a slab in our DFT code, 5 runs (96 to 196 atoms): 70 to 1,656 s each on 16 vCPUs (AMD EPYC).", "r²SCAN+rVV10 single point of a slab in our DFT code, 2 runs (196 atoms): 345 to 413 s each on 60 vCPUs (AMD EPYC, Intel Xeon).", "r²SCAN+rVV10 single point of a slab in our DFT code, 3 runs (96 to 100 atoms): 141 to 145 s each on 16 vCPUs (AMD EPYC)."]}